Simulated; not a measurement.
{"material": "Pm-3n V₃Sb(100) on Fm-3m CdO(100)", "family": "metals on semiconductors and insulators", "design": {"substrate": "CdO", "film": "V3Sb", "fit": 1}, "method": "One abrupt interface between two stoichiometric slabs in vacuum, at 0 K, with the film strained to the substrate. Indices are on the axes of each space group's standard setting. Each crystal was relaxed beforehand in r²SCAN+rVV10 in VASP. The learned potential PET-MAD ranked its faces and endings, and with D3 chose the arrangement, and but for magnetic metals and some other magnets set the film's thinning and inner displacements and each slab's far face, which DFT holds as they are. r²SCAN+rVV10 in our DFT code (PAW, 480 eV, dipole correction) relaxed up to 6 Å on each side of the interface, and the same atoms of each slab alone, for up to three pairs of endings. The values are those of the pair with the highest work of separation less the cost of its two cuts, which is the potential's less what the bare slabs gain in DFT. Band edges are those of the unstrained bulk crystals in HSE06, plus any spin–orbit shift from r²SCAN in VASP, lined up by the atoms' potentials in each slab's middle, and followed to the interface along any field there.", "check_against_measurements": {"summary": "The barriers were compared with published measurements on 249 pairs, whatever face was measured and with a pair's two barriers related by its measured gap, and were 0.45 eV off for electrons and 0.53 for holes (root mean square), with the largest misses on wide gaps. Their differences between two substrates under one metal beat predicting none, though for electrons only narrowly without the gaps of over 5 eV, but those between two metals on one substrate didn't: they were 0.44 eV off against 0.38, though 70% of those measured at 0.2 eV or more had the right sign. The works were compared with those of 62 pairs, mostly from liquid drops on ceramics or glass and then raised by 28% (the median by which the solid metals' calculated surface energies exceed their liquids' measured surface tensions), and were 0.76 J/m² too high on average, most of all on nitrides, SiC and diamond, and their differences were worse than predicting none (1.04 against 0.54 J/m²). The dipole is unchecked. Where two metals' barriers were calculated to differ by 0.65 eV or more, the measured difference was typically a third of that, so a ranking of metals is the calculation's, and may not hold in real contacts. The 25 electron barriers that were calculated at 0.6 eV or less, with 1.5 eV or more for holes, were 0.5 eV too low on average. About a fifth of the library was added after this comparison: most of its magnets, ordered alloys and semimetals, every crystal of over 24 atoms, and those with Pr, Nd or a noble gas. Eleven electron barriers with those metals, seven of them Cr's, were then 0.77 eV off, or 0.43 without Cr on BN, which was 2.2 eV too low. Three more were stopped unfinished.", "properties": {"electron barrier": {"bar": "missed, with an error in a change of substrate of 0.63 eV, against a bar of 0.40 and 1.31 for predicting no change", "least_change_taken_as_resolved": "0.65 eV"}, "hole barrier": {"bar": "missed, with an error in a change of substrate of 0.80 eV, against a bar of 0.40 and 1.71 for predicting no change", "least_change_taken_as_resolved": "0.8 eV"}}, "failed": {"a barrier's change between two metals on one substrate": "an error of 0.44 eV, against a bar of 0.40 and 0.38 for predicting no change", "work of separation": "an error in a change of 1.04 J/m², against a bar of 0.45 and 0.54 for predicting no change"}}, "known_limit": "Against measurements of liquid metals on crystals with a gap, this method's works of separation did worse than predicting no change. They are those of ideal, clean faces, and can be many times the measured ones, above all on diamond, SiC and nitrides. Our DFT code often warns that a k-mesh, which is shifted off Γ, lacks the crystal's symmetry. For 107 bulk crystals with that warning, the HSE06 gaps were within 0.1 eV of VASP's. Its effect on the slabs is untested.", "warnings": ["Nothing tests how far the two crystals would react in time, or whether this interface could be grown. Other faces, endings or oxygen contents can give very different values."], "caution": "Some of these results are doubtful; see the notes after them.", "substrate": {"formula": "CdO", "space_group": "Fm-3m", "lattice_lengths_A": [4.706, 4.706, 4.706], "face": "(100)", "cells_in_the_ending": 1, "outer_planes_before_relaxing": "CdO, CdO at 2.4 Å", "on_the_relaxed_bare_face": "each element's outermost atom lies at a depth of 0.0 Å for O and 0.0 Å for Cd", "hse06_gap_eV": 0.88, "r2scan_rvv10_gap_without_spin_orbit_coupling_eV": 0.06, "spin_orbit_coupling_included": true, "bare_ionisation_energy_eV": 5.72, "bare_electron_affinity_eV": 4.84}, "film": {"formula": "V3Sb", "space_group": "Pm-3n", "lattice_lengths_A": [4.899, 4.899, 4.899], "face": "(100)", "cells_in_the_ending": 1, "outer_planes_before_relaxing": "V, V₂Sb at 1.2 Å, V at 2.4 Å", "on_the_relaxed_bare_face": "each element's outermost atom lies at a depth of 0.0 Å for V and 1.0 Å for Sb", "note": "The lattice lengths are the unstrained crystal's, and the bare levels the strained film's.", "bare_work_function_eV": 3.65}, "fit": "1 cell of V₃Sb(100) on 2 of CdO(100), with [001] along [001], in 22.1 Å² and 60 atoms; the film is strained by −3.9% and −3.9% in the plane and +2.2% along its normal", "values": {"electron_barrier_eV": -1.22, "hole_barrier_eV": 2.09, "work_of_separation_J_per_m2": 2.7, "shortest_distance_across_A": 1.81, "interface_dipole_eV": 0.03}, "standard_errors": {"electron_barrier_eV": 1.22, "hole_barrier_eV": 1.22, "interface_dipole_eV": 1.22}, "definitions": {"electron_barrier_eV": "The substrate's conduction edge less the Fermi level.", "hole_barrier_eV": "The Fermi level less the substrate's valence edge.", "work_of_separation_J_per_m2": "The energy to part the interface into two relaxed slabs, with the film still strained.", "shortest_distance_across_A": "The shortest distance between an atom of the substrate and one of the film.", "interface_dipole_eV": "How far joining raises the film's levels against the substrate's, from where a common vacuum level puts them.", "standard_errors": "Rough allowances for tied endings, a field in a slab, charge in r²SCAN's bands or a semimetal's gap on the k-mesh. They aren't statistical, and leave out the method's own error."}, "search": ["the learned potential PET-MAD, with D3's dispersion, relaxed 32 placings of 2 pairs of endings, and has a work of separation of 2.75 J/m² for this one", "CdO ends, before relaxing and in one cell of its face, in CdO, CdO at 2.4 Å", "V₃Sb ends, before relaxing and in one cell of its face, in V, V₂Sb at 1.2 Å, V at 2.4 Å"], "other_endings": ["in the same DFT with V₃Sb ending in V₂Sb, V at 1.2 Å, V₂Sb at 2.4 Å, which ranks 0.70 J/m² behind: electron barrier −1.31 eV, hole barrier 2.19 eV, dipole +0.89 eV and work of separation 1.98 J/m², with a bare work function of 4.42 eV for V₃Sb and V–O nearest across (its joined cell's furthest atom, of O, moved 1.01 Å; less sure, for charge in r²SCAN's own bands and a negative barrier)"], "bonding": "shortest distance across 1.81 Å (V–O, the film's atom first); contacts within 1.17 times their covalent radii and 0.7 Å of both atoms' shortest: V–O 4.5 per nm² at 1.81 Å, V–Cd 9.0 per nm² at 3.10 Å, Sb–Cd 4.5 per nm² at 3.14 Å", "structure": {"cell_A": [[3.327, 3.327, 0.0], [-3.327, 3.327, 0.0], [0.0, 0.0, 48.0]], "symbols": "Cd O Cd O Cd O Cd O Cd O Cd O Cd O Cd O Cd O Cd O Cd O Cd O Cd O Cd O Cd O Cd O Cd O Cd O Cd O Cd O V V Sb V V V Sb V V V Sb V V V Sb V V V Sb V", "substrate_atoms": 40, "positions_from_the_learned_potential_A": [[-1.66, 4.99, 6.79], [-0.0, 6.65, 6.79], [3.32, 3.33, 9.12], [1.66, 1.66, 9.13], [1.66, 1.66, 11.46], [0.0, 0.0, 11.46], [0.0, 0.0, 13.81], [1.66, 1.66, 13.81], [1.66, 1.66, 16.16], [0.0, 0.0, 16.16], [0.0, 0.0, 18.52], [1.66, 1.66, 18.52], [1.66, 1.66, 20.87], [0.0, 0.0, 20.87], [0.0, 0.0, 23.22], [1.66, 1.66, 23.22], [-1.66, 4.99, 25.48], [-0.0, 6.65, 25.71], [-3.33, 3.33, 28.04], [1.66, 1.66, 27.98], [1.66, 4.99, 6.79], [-0.0, 3.33, 6.79], [-0.0, 3.33, 9.12], [1.66, 4.99, 9.13], [1.66, 4.99, 11.46], [0.0, 3.33, 11.46], [0.0, 3.33, 13.81], [1.66, 4.99, 13.81], [1.66, 4.99, 16.16], [0.0, 3.33, 16.16], [0.0, 3.33, 18.52], [1.66, 4.99, 18.52], [1.66, 4.99, 20.87], [0.0, 3.33, 20.87], [0.0, 3.33, 23.22], [1.66, 4.99, 23.22], [1.66, 4.99, 25.56], [-0.0, 3.33, 25.6], [-0.0, 3.33, 27.82], [1.66, 4.99, 27.9], [0.72, 5.93, 40.83], [2.6, 4.05, 40.82], [-0.01, 3.33, 41.21], [1.66, 1.66, 39.77], [-0.8, 2.53, 38.54], [0.8, 4.12, 38.55], [0.0, 6.65, 38.39], [-1.66, 4.99, 37.23], [-2.52, 2.52, 35.98], [2.52, 4.13, 35.98], [0.0, 3.33, 35.98], [-1.66, 4.99, 34.74], [-0.8, 2.52, 33.48], [0.81, 4.13, 33.48], [0.0, 6.65, 33.52], [1.66, 1.66, 32.29], [0.73, 5.92, 30.96], [2.59, 4.06, 30.96], [-0.0, 3.32, 30.95], [1.67, 1.67, 29.79]], "relaxed_positions_A": [[-1.66, 4.99, 6.79], [-0.0, 6.65, 6.79], [3.32, 3.33, 9.12], [1.66, 1.66, 9.13], [1.66, 1.66, 11.46], [0.0, 0.0, 11.46], [0.0, 0.0, 13.81], [1.66, 1.66, 13.81], [1.66, 1.66, 16.16], [0.0, 0.0, 16.16], [0.0, 0.0, 18.52], [1.66, 1.66, 18.52], [1.66, 1.66, 20.87], [0.0, 0.0, 20.87], [0.0, 0.0, 23.22], [1.66, 1.66, 23.22], [-1.66, 4.99, 25.49], [0.0, 6.65, 25.69], [-3.33, 3.33, 28.07], [1.66, 1.66, 27.92], [1.66, 4.99, 6.79], [-0.0, 3.33, 6.79], [-0.0, 3.33, 9.12], [1.66, 4.99, 9.13], [1.66, 4.99, 11.46], [0.0, 3.33, 11.46], [0.0, 3.33, 13.81], [1.66, 4.99, 13.81], [1.66, 4.99, 16.16], [0.0, 3.33, 16.16], [0.0, 3.33, 18.52], [1.66, 4.99, 18.52], [1.66, 4.99, 20.87], [0.0, 3.33, 20.87], [0.0, 3.33, 23.22], [1.66, 4.99, 23.22], [1.66, 4.99, 25.57], [-0.0, 3.33, 25.6], [-0.0, 3.33, 27.84], [1.66, 4.99, 27.88], [0.71, 5.93, 40.89], [2.59, 4.05, 40.88], [-0.01, 3.33, 41.27], [1.66, 1.67, 39.82], [-0.8, 2.53, 38.59], [0.79, 4.12, 38.6], [-0.0, 6.65, 38.44], [-1.67, 4.99, 37.28], [-2.52, 2.52, 36.04], [2.52, 4.14, 36.04], [-0.0, 3.33, 36.04], [-1.67, 4.99, 34.77], [-0.8, 2.53, 33.5], [0.8, 4.13, 33.5], [-0.0, 6.66, 33.55], [1.66, 1.66, 32.3], [0.74, 5.91, 30.98], [2.58, 4.08, 30.98], [-0.0, 3.33, 30.98], [1.66, 1.66, 29.73]], "largest_force_eV_per_A": 0.03}, "notes_on_the_results": {"warnings": ["r²SCAN all but closes CdO's gap, so its edges are less sure.", "The Fermi level has reached r²SCAN's own conduction band, whose carriers hold it back, so the barriers are less sure. The edges are read just behind the relaxed atoms.", "A negative barrier's size isn't reliable, since the edges were corrected after the charge had settled, and the k-mesh misses the band's extremum. It means that there is little or no barrier, and that the other is about the gap."]}, "run_times": ["structure search with the learned potential PET-MAD and D3 (60 atoms): 156 s on 16 vCPUs (AMD EPYC).", "r²SCAN+rVV10 potentials and edges of a bulk crystal in our DFT code (2 atoms): 6 s on 16 vCPUs (AMD EPYC).", "HSE06 band edges of a bulk crystal in our DFT code (2 atoms): 5 s on 16 vCPUs (AMD EPYC).", "r²SCAN+rVV10 relaxation of a slab in our DFT code, 5 runs (20 to 60 atoms): 74 to 610 s each on 16 vCPUs (Intel Xeon).", "r²SCAN+rVV10 single point of a slab in our DFT code, 5 runs (20 to 60 atoms): 43 to 370 s each on 16 vCPUs (Intel Xeon)."]}